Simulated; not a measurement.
{"formula": "PdAgSn2", "space_group": "P-3m1", "property": "plasma frequency and Fermi velocity", "method": {"name": "r²SCAN", "program": "The DFT code and BoltzTraP2 26.3.1", "known_error": "In our tests on 28 metals, its plasma frequencies missed the measured ones by 13% in the median and were mostly too high, most of all in the magnets Fe and FeSn, at 1.7 and 2.6 times the measured."}, "notes": ["BoltzTraP2 interpolated the bands from 290 irreducible k-points. The sums over the Fermi surface are at 300 K, without spin–orbit coupling. The plasma frequency is Drude's, unscreened. All electrons are taken to have one mean free path λ, which isn't calculated. Correlations that make electrons heavier are left out."], "values": {"plasma_frequency_eV": 6.89, "rms_fermi_velocity_1e5_m_per_s": 10.6, "resistivity_times_mean_free_path_1e-16_ohm_m2": 11.3, "lowest_plasma_frequency_eV": 5.64, "highest_plasma_frequency_eV": 7.43, "resistivity_times_mean_free_path_along_best_axis_1e-16_ohm_m2": 10.0, "resistivity_times_mean_free_path_along_worst_axis_1e-16_ohm_m2": 14.9}, "structure": {"cell": {"a": 4.203, "c": 5.634}, "sites": [["Pd", "1a", 0, 0, 0], ["Ag", "1b", 0, 0, 0.5], ["Sn", "2d", "1/3", "2/3", 0.2228]], "relaxed_in": "r²SCAN", "starting_structure": "a guess, made by putting other elements into another crystal's structure, and relaxing or resizing it with learned potentials"}, "ground_state": {"method": "r²SCAN", "program": "dft", "energy_above_hull_meV_per_atom": 45, "magnetic_order": "none"}, "notes_on_the_results": {"notes": ["The plasma frequency is 7.43 eV in the ab plane and 5.64 along c, with a root mean square of 6.89. On their own k-mesh, these sums have 0.35 states per eV and atom at the Fermi level.", "The resistivity times λ is 10.0 × 10⁻¹⁶ Ω m² in the ab plane and 14.9 along c, with a harmonic mean of 11.3."]}, "run_times": {"this_property": ["r²SCAN single point with band energies, 3 runs (4 atoms, 700 k-points): from 11 s (bands at 101 k-points) to 20 s (bands at 320 k-points) on 4 vCPUs (AMD EPYC), summing to 48 s.", "BoltzTraP2, band interpolation and Boltzmann transport, 2 runs (4 atoms, 4 bands): 9 s (101 irreducible k-points) and 10 s (290 irreducible k-points) on 4 vCPUs (Intel Xeon).", "Together these used 4.5 vCPU-minutes."]}}